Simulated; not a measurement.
{"formula": "YSiO", "space_group": "R-3m", "property": "orbital make-up of the electronic states", "method": {"name": "r²SCAN, with Löwdin's projections of the states", "program": "our DFT code", "known_error": "In our tests on 61 crystals, our DFT code and VASP agreed within 0.05 eV on a centre and 1 point on a share nine times in ten, but another choice of orbitals often changes a share by 10 to 60% of itself, and typically moves a centre by 0.1 eV, or by 0.3 for an early metal's d and 0.7 for a metal's p."}, "notes": ["Our DFT code projects the states on free atoms' orbitals, made orthogonal by Löwdin's method, and our own script averages over energy, so counts and shares are approximate.", "A shell's centre is the mean energy of the middle 80% of its filled states, over all its element's atoms, and its marks are the means around their 10% and 90% points. Its count includes its share of the bonds, so a formally empty shell has one too.", "What a shell has below the lowest energy that is counted, as in the 2s bands of N, O and F, is left out, so its count can be short.", "Energies are from the valence-band top, and states are counted down to −12 eV. A shell may have gaps between its marks, so its centre is a mean and needn't be a level. Weight in a distant band can pull a mark far out, and the centre too.", "The shares of the highest filled and the lowest empty state are means over any states that are degenerate with them. Those within 0.3 eV can differ, since a flatter band nearby can outweigh that state.", "The rest of the states lies in shells that aren't named, such as most elements' outer s, or in no orbital, as between the atoms. Most metals' empty p shells aren't projected on, so their neighbours' counts and shares take in part of that weight.", "The d shell of Y is wide enough to take in part of the neighbours' states, so its weight in the filled states can be too high."], "structure": {"cell": {"a": 3.783, "c": 25.007}, "sites": [["Y", "6c", 0, 0, 0.2239], ["Si", "6c", 0, 0, 0.3528], ["O", "6c", 0, 0, 0.1315]], "relaxed_in": "r²SCAN", "starting_structure": "a guess, made by putting other elements into another crystal's structure, and relaxing or resizing it with learned potentials"}, "values": {"filled_shells": {"Y 4d": {"electrons_per_atom": 1.4, "centre_eV": -4.82, "lower_mark_eV": -6.8, "upper_mark_eV": -1.7}, "Si 3p": {"electrons_per_atom": 3.0, "centre_eV": -3.46, "lower_mark_eV": -8.0, "upper_mark_eV": -1.2}, "O 2p": {"electrons_per_atom": 4.9, "centre_eV": -5.08, "lower_mark_eV": -6.0, "upper_mark_eV": -3.9}}, "shares_within_0.3_eV_of_the_valence_band_top_percent": {"Si 3p": 53, "O 2p": 13, "Y 4d": 12, "the rest": 23}, "shares_within_0.3_eV_of_the_conduction_band_bottom_percent": {"Y 4d": 50, "Si 3p": 28, "O 2p": 7, "the rest": 15}, "shares_of_the_highest_filled_state_percent": {"Si 3p": 49, "O 2p": 15, "Y 4d": 11, "the rest": 24}, "shares_of_the_lowest_empty_state_percent": {"Y 4d": 58, "Si 3p": 26, "O 2p": 6, "the rest": 9}}, "ground_state": {"method": "r²SCAN", "program": "our DFT code", "energy_above_hull_meV_per_atom": 0, "magnetic_order": "none"}, "notes_on_the_results": {"notes": ["The remaining notes are on the crystal's structure and ground state.", "At its size, the gap in r²SCAN is typically 20 to 40% too narrow, by our tests, and can be under half the real one."]}, "run_times": {"this_property": ["Our DFT code, r²SCAN single point with density of states (6 atoms, 9×9×9 k-mesh, 17×17×17 k-mesh for the density of states): 9 s on 16 vCPUs (AMD EPYC)."]}}